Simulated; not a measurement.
{"series": "Adsorption of H2Se on Si(100)", "what_changes": "how the surface is ended", "about": "These values are gathered from the members' own records, and the series may have further members that aren't given here. A pair of members is compared in the methods that have both. The methods disagree on it if two put it in opposite orders, each by more than any stated margin, and it's otherwise too close to tell if one is within that margin. Signs are counted likewise. A percentage is null where the mean size is within the margin. Agreement between methods doesn't show that they're right.", "quantities": [{"quantity": "adsorption energy, in eV", "methods_and_checks": ["Plane-wave PAW DFT, with one adsorbate in a periodic slab's cell. A learned potential proposed the poses, r²SCAN+rVV10 relaxed the best, and the other functionals took its lowest structure, which they relaxed again on metals and left as it was elsewhere, so another form may be lower in them. Each value is for the lowest structure found in which the adsorbate stays whole, counted from the clean slab and the free adsorbate, and is negative for binding. A member that reacted in every start, or in effect in its lowest structure, is missing. Reactions weren't searched for and no barrier was calculated, so a member with no remark on a lower product may be only metastable too. Members can also differ in their cell, as each one's coverage shows, and unlike surfaces in their slab's thickness and in how fully they're ended."], "members": [{"member": "Si(100)-(2×1), with one Cl on each dimer atom", "note": "0.8 per nm²; no bond to the surface; its class is unchecked against measurements", "r²SCAN+rVV10": -0.17, "rev-vdW-DF2": -0.15, "RPBE-D3": -0.17, "HSE06-D3": -0.21, "ωB97M-V": -0.18}, {"member": "Si(100)-(2×1), with one H on each dimer atom", "note": "0.8 per nm²; no bond to the surface; its class is unchecked against measurements", "r²SCAN+rVV10": -0.17, "rev-vdW-DF2": -0.17, "RPBE-D3": -0.19, "HSE06-D3": -0.27, "ωB97M-V": -0.21}, {"member": "Si(100)-(2×1), with one OH and one H on each dimer, and every OH on the same side of the row", "note": "0.8 per nm²; hydrogen-bonded; counted from a metastable form of the clean slab; its class is unchecked against measurements", "r²SCAN+rVV10": -0.39, "rev-vdW-DF2": -0.39, "RPBE-D3": -0.38, "HSE06-D3": -0.44, "ωB97M-V": -0.35}], "agreement": {"margin": 0.05, "all methods": {"on_each_member's_sign": {"agree": 3, "disagree": 0}, "on_each_pair's_order": {"agree": 2, "disagree": 0, "too_close_to_tell": 1}}, "rev-vdW-DF2 against r²SCAN+rVV10": {"on_each_member's_sign": {"agree": 3, "disagree": 0}, "on_each_pair's_order": {"agree": 2, "disagree": 0, "too_close_to_tell": 1}, "mean_difference": 0.00667, "mean_absolute_difference_as_percent_of_the_mean_size": 2.7, "mean_absolute_difference_in_changes_between_members_as_percent_of_their_mean_size": 9.1}, "RPBE-D3 against r²SCAN+rVV10": {"on_each_member's_sign": {"agree": 3, "disagree": 0}, "on_each_pair's_order": {"agree": 2, "disagree": 0, "too_close_to_tell": 1}, "mean_difference": -0.00333, "mean_absolute_difference_as_percent_of_the_mean_size": 4.1, "mean_absolute_difference_in_changes_between_members_as_percent_of_their_mean_size": 13.6}, "HSE06-D3 against r²SCAN+rVV10": {"on_each_member's_sign": {"agree": 3, "disagree": 0}, "on_each_pair's_order": {"agree": 2, "disagree": 0, "too_close_to_tell": 1}, "mean_difference": -0.0633, "mean_absolute_difference_as_percent_of_the_mean_size": 26.0, "mean_absolute_difference_in_changes_between_members_as_percent_of_their_mean_size": 27.3}, "ωB97M-V against r²SCAN+rVV10": {"on_each_member's_sign": {"agree": 3, "disagree": 0}, "on_each_pair's_order": {"agree": 2, "disagree": 0, "too_close_to_tell": 1}, "mean_difference": -0.00333, "mean_absolute_difference_as_percent_of_the_mean_size": 12.3, "mean_absolute_difference_in_changes_between_members_as_percent_of_their_mean_size": 36.4}}}]}